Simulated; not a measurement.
{"formula": "Mn3Si5", "space_group": "P-4n2", "property": "magnetic ground state among collinear orders", "method": {"name": "r²SCAN", "program": "dft", "known_error": "On metals of V to Ni other than oxides and halides in our tests, it told rightly whether a magnet has a net moment or is an antiferromagnet in 82 of 96, made strong magnets' net moments 14% too large on average, and gave moments to 13 of 22 that have no magnetic order. Its competing phases and elements may have used any of our builds. Put on one zero, their energies agreed within 0.13 meV per atom in nine of ten, but about one magnetic run in fifty ended in another state."}, "notes": ["The moments are spins alone, and a site's is that within a sphere whose radius is about 0.4 of its atom's shortest bond.", "A label such as Mn1 counts that element's sites, in the structure's order.", "r²SCAN can give a metal moments that are too large, or that the real one lacks, and can choose the wrong order."], "caution": "Some of these results are doubtful; see the notes after them.", "values": {"magnetic_order": "ferrimagnetic", "kind_of_order_is_decided_in_this_method": true, "net_moment_μB_per_formula_unit": 1.0, "magnetisation_T": 0.12, "site_moments_μB": {"Mn1": -0.43, "Mn2": 1.77, "Mn3": 0.18, "Mn4": 0.32}, "spin_polarisation_at_fermi_level_percent": -100, "whole_band_gap_of_the_insulating_spin_eV": 1.06, "list_of_orders": [{"order": "parallel spins on Mn2 with Mn1 opposed", "energy_meV_per_magnetic_atom": 0}, {"order": "spins opposed in none of the Mn2–Mn3 pairs at 2.87 Å, all of the Mn1–Mn4 pairs at 2.93 Å, none of the Mn3–Mn4 pairs at 2.96 Å and half of the Mn2–Mn4 pairs at 4.33 Å (0.2 to 1.7 μB on only 11/12 of the Mn)", "energy_meV_per_magnetic_atom": 19.2}, {"order": "spins opposed in none of the Mn2–Mn3 pairs at 2.87 Å, none of the Mn3–Mn4 pairs at 2.96 Å and all of the Mn2–Mn4 pairs at 4.33 Å (0.2 to 1.6 μB on only 5/6 of the Mn)", "energy_meV_per_magnetic_atom": 35}]}, "structure": {"cell": {"a": 5.429, "c": 12.887}, "sites": [["Mn", "2a", 0, 0, 0], ["Mn", "2c", 0, 0.5, 0.25], ["Mn", "4e", 0, 0, 0.3232], ["Mn", "4h", 0, 0.5, 0.5862], ["Si", "4f", 0.3367, 0.1633, 0.25], ["Si", "8i", 0.1512, 0.2772, 0.4443], ["Si", "8i", 0.1581, 0.8174, 0.1542]], "relaxed_in": "r²SCAN", "starting_structure": "a guess, made by putting other elements into another crystal's structure, and relaxing or resizing it with learned potentials"}, "ground_state": {"method": "r²SCAN", "program": "dft", "energy_above_hull_meV_per_atom": 54}, "notes_on_the_results": {"notes": ["By their coarse meshes of k-points, the list's energies can be several meV off.", "The polarisation is averaged over about 0.1 eV, and is negative since it favours the minority spin.", "This is the lowest state found from 86 collinear starts. The list's distances and energies, per magnetic atom, are from rougher runs with fewer k-points, on the structure relaxed from parallel spins. With the full k-points, and relaxed only where that promised a gain, the best other state whose large spins aren't parallel lies 19.1 meV per magnetic atom higher. The list leaves out further states, from +139 up. The atoms that count as magnetic here are 1/6 of the Mn.", "It is a half-metal, with its gap in the majority spin."]}}